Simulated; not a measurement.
{"formula": "La3Y13O24", "space_group": "C2", "property": "Raman spectrum", "method": {"name": "harmonic modes at Γ, from force constants, Born charges and Raman tensors by perturbation theory in r²SCAN, with Placzek's formula for a powder's areas at 532 nm and 300 K, off resonance", "program": "The DFT code, with our own scripts for the modes, their symmetries and their areas", "known_error": "In our tests on 40 insulators, half of 110 measured Raman lines were met within 1.4%, and nine in ten within 7%; the line of largest area was the one that is measured strongest in 8 of 10 crystals (whose spectra we took from memory), and no efficiency was set against a measured one."}, "notes": ["Strongest means of largest area. Widths aren't calculated, and a narrow line may stand taller.", "Only a few kinds of bond are examined in naming a mode's motion, so it may also stretch others.", "Stability away from Γ wasn't calculated.", "The remaining notes are on the crystal's structure and ground state.", "The gap in r²SCAN is typically 20 to 30% too narrow, by our tests."], "structure": {"cell": {"a": 15.157, "b": 10.759, "c": 10.746, "beta": 134.78}, "sites": [["La", "2a", 0, 0, 0], ["La", "4c", 0.2199, 0.5264, 0.9707], ["Y", "2a", 0, 0.4899, 0], ["Y", "2b", 0, 0.0599, 0.5], ["Y", "2b", 0, 0.5624, 0.5], ["Y", "4c", 0.0048, 0.7742, 0.2538], ["Y", "4c", 0.0065, 0.2806, 0.2618], ["Y", "4c", 0.2191, 0.0282, 0.4716], ["Y", "4c", 0.2476, 0.7792, 0.7123], ["Y", "4c", 0.2492, 0.2751, 0.7792], ["O", "4c", 0.0971, 0.406, 0.7005], ["O", "4c", 0.0968, 0.6467, 0.9926], ["O", "4c", 0.098, 0.9076, 0.4873], ["O", "4c", 0.1056, 0.153, 0.2232], ["O", "4c", 0.1229, 0.1422, 0.771], ["O", "4c", 0.1275, 0.9043, 0.9759], ["O", "4c", 0.1298, 0.636, 0.478], ["O", "4c", 0.131, 0.4204, 0.2822], ["O", "4c", 0.1329, 0.3649, 0.0162], ["O", "4c", 0.134, 0.6855, 0.7497], ["O", "4c", 0.1421, 0.1761, 0.5242], ["O", "4c", 0.1487, 0.8749, 0.2736]], "relaxed_in": "r²SCAN", "starting_structure": "a guess, made by putting other elements into another crystal's structure, and relaxing or resizing it with learned potentials"}, "values": {"lines_allowed_by_symmetry": 117, "strongest_line_cm-1": 352, "strongest_line_percent_of_area": 17, "strongest_line_efficiency_1e-9_per_cm_per_sr": 44, "total_efficiency_1e-9_per_cm_per_sr": 270, "lines": [{"frequency_cm-1": 91, "symmetry": "B", "area_percent_of_strongest": 2, "kinetic_energy_and_motion": "La 66%, Y 27%"}, {"frequency_cm-1": 102, "symmetry": "B", "area_percent_of_strongest": "<1", "kinetic_energy_and_motion": "La 53%, Y 37%"}, {"frequency_cm-1": 104, "symmetry": "A", "area_percent_of_strongest": 4, "kinetic_energy_and_motion": "Y 56%, La 38%"}, {"frequency_cm-1": 110, "symmetry": "A", "area_percent_of_strongest": 1, "kinetic_energy_and_motion": "La 53%, Y 41%"}, {"frequency_cm-1": 111, "symmetry": "B", "area_percent_of_strongest": 1, "kinetic_energy_and_motion": "La 61%, Y 33%"}, {"frequency_cm-1": 112, "symmetry": "A", "area_percent_of_strongest": 2, "kinetic_energy_and_motion": "Y 48%, La 44%"}, {"frequency_cm-1": 118, "symmetry": "A", "area_percent_of_strongest": "<1", "kinetic_energy_and_motion": "Y 76%, La 16%"}, {"frequency_cm-1": 119, "symmetry": "B", "area_percent_of_strongest": 2, "kinetic_energy_and_motion": "Y 68%, La 23%"}, {"frequency_cm-1": 122, "symmetry": "A", "area_percent_of_strongest": 1, "kinetic_energy_and_motion": "Y 80%"}, {"frequency_cm-1": 126, "symmetry": "B", "area_percent_of_strongest": 1, "kinetic_energy_and_motion": "Y 70%, La 22%"}, {"frequency_cm-1": 128, "symmetry": "A", "area_percent_of_strongest": 1, "kinetic_energy_and_motion": "Y 84%"}, {"frequency_cm-1": 129, "symmetry": "B", "area_percent_of_strongest": "<1", "kinetic_energy_and_motion": "Y 83%"}, {"frequency_cm-1": 138, "symmetry": "A", "area_percent_of_strongest": "<1", "kinetic_energy_and_motion": "Y 51%, La 43%"}, {"frequency_cm-1": 146, "symmetry": "A", "area_percent_of_strongest": 20, "kinetic_energy_and_motion": "Y 68%, La 23%"}, {"frequency_cm-1": 147, "symmetry": "B", "area_percent_of_strongest": "<1", "kinetic_energy_and_motion": "Y 94%"}, {"frequency_cm-1": 149, "symmetry": "B", "area_percent_of_strongest": "<1", "kinetic_energy_and_motion": "Y 81%"}, {"frequency_cm-1": 154, "symmetry": "A", "area_percent_of_strongest": "<1", "kinetic_energy_and_motion": "Y 71%, La 23%"}, {"frequency_cm-1": 154, "symmetry": "B", "area_percent_of_strongest": "<1", "kinetic_energy_and_motion": "Y 76%, La 20%"}, {"frequency_cm-1": 161, "symmetry": "B", "area_percent_of_strongest": "<1", "kinetic_energy_and_motion": "Y 63%, La 32%"}, {"frequency_cm-1": 162, "symmetry": "A", "area_percent_of_strongest": "<1", "kinetic_energy_and_motion": "Y 83%"}, {"frequency_cm-1": 165, "symmetry": "B", "area_percent_of_strongest": "<1", "kinetic_energy_and_motion": "Y 92%"}, {"frequency_cm-1": 167, "symmetry": "B", "area_percent_of_strongest": "<1", "kinetic_energy_and_motion": "Y 81%"}, {"frequency_cm-1": 170, "symmetry": "A", "area_percent_of_strongest": "<1", "kinetic_energy_and_motion": "Y 79%"}, {"frequency_cm-1": 174, "symmetry": "B", "area_percent_of_strongest": "<1", "kinetic_energy_and_motion": "Y 91%"}, {"frequency_cm-1": 176, "symmetry": "B", "area_percent_of_strongest": "<1", "kinetic_energy_and_motion": "Y 93%"}, {"frequency_cm-1": 177, "symmetry": "A", "area_percent_of_strongest": 2, "kinetic_energy_and_motion": "Y 78%"}, {"frequency_cm-1": 184, "symmetry": "A", "area_percent_of_strongest": "<1", "kinetic_energy_and_motion": "Y 88%"}, {"frequency_cm-1": 186, "symmetry": "A", "area_percent_of_strongest": 2, "kinetic_energy_and_motion": "Y 84%"}, {"frequency_cm-1": 186, "symmetry": "B", "area_percent_of_strongest": "<1", "kinetic_energy_and_motion": "Y 83%"}, {"frequency_cm-1": 190, "symmetry": "B", "area_percent_of_strongest": "<1", "kinetic_energy_and_motion": "Y 87%"}, {"frequency_cm-1": 209, "symmetry": "A", "area_percent_of_strongest": "<1", "kinetic_energy_and_motion": "Y 75%"}, {"frequency_cm-1": 213, "symmetry": "B", "area_percent_of_strongest": "<1", "kinetic_energy_and_motion": "Y 61%, La 28%"}, {"frequency_cm-1": 215, "symmetry": "B", "area_percent_of_strongest": "<1", "kinetic_energy_and_motion": "Y 63%, La 25%"}, {"frequency_cm-1": 218, "symmetry": "A", "area_percent_of_strongest": "<1", "kinetic_energy_and_motion": "Y 83%"}, {"frequency_cm-1": 220, "symmetry": "B", "area_percent_of_strongest": "<1", "kinetic_energy_and_motion": "Y 68%, La 18%"}, {"frequency_cm-1": 224, "symmetry": "A", "area_percent_of_strongest": 2, "kinetic_energy_and_motion": "Y 83%"}, {"frequency_cm-1": 227, "symmetry": "A", "area_percent_of_strongest": "<1", "kinetic_energy_and_motion": "Y 76%"}, {"frequency_cm-1": 228, "symmetry": "B", "area_percent_of_strongest": "<1", "kinetic_energy_and_motion": "Y 81%"}, {"frequency_cm-1": 229, "symmetry": "A", "area_percent_of_strongest": "<1", "kinetic_energy_and_motion": "Y 87%"}, {"frequency_cm-1": 231, "symmetry": "A", "area_percent_of_strongest": "<1", "kinetic_energy_and_motion": "Y 81%"}, {"frequency_cm-1": 233, "symmetry": "B", "area_percent_of_strongest": "<1", "kinetic_energy_and_motion": "Y 81%, O 16%"}, {"frequency_cm-1": 235, "symmetry": "B", "area_percent_of_strongest": "<1", "kinetic_energy_and_motion": "Y 84%"}, {"frequency_cm-1": 269, "symmetry": "A", "area_percent_of_strongest": "<1", "kinetic_energy_and_motion": "O 83%, Y 16%; stretches Y–O"}, {"frequency_cm-1": 270, "symmetry": "B", "area_percent_of_strongest": "<1", "kinetic_energy_and_motion": "O 78%, Y 20%; stretches Y–O"}, {"frequency_cm-1": 278, "symmetry": "B", "area_percent_of_strongest": "<1", "kinetic_energy_and_motion": "O 70%, Y 26%"}, {"frequency_cm-1": 280, "symmetry": "B", "area_percent_of_strongest": "<1", "kinetic_energy_and_motion": "Y 63%, O 27%"}, {"frequency_cm-1": 280, "symmetry": "A", "area_percent_of_strongest": 2, "kinetic_energy_and_motion": "Y 75%"}, {"frequency_cm-1": 283, "symmetry": "B", "area_percent_of_strongest": 2, "kinetic_energy_and_motion": "Y 71%, O 23%"}, {"frequency_cm-1": 289, "symmetry": "A", "area_percent_of_strongest": 1, "kinetic_energy_and_motion": "O 87%; stretches Y–O"}, {"frequency_cm-1": 293, "symmetry": "B", "area_percent_of_strongest": "<1", "kinetic_energy_and_motion": "O 78%, Y 22%; stretches Y–O"}, {"frequency_cm-1": 295, "symmetry": "A", "area_percent_of_strongest": "<1", "kinetic_energy_and_motion": "O 92%; stretches Y–O"}, {"frequency_cm-1": 296, "symmetry": "B", "area_percent_of_strongest": 1, "kinetic_energy_and_motion": "O 79%, Y 19%"}, {"frequency_cm-1": 299, "symmetry": "B", "area_percent_of_strongest": 2, "kinetic_energy_and_motion": "O 90%; stretches Y–O"}, {"frequency_cm-1": 300, "symmetry": "A", "area_percent_of_strongest": 2, "kinetic_energy_and_motion": "O 93%"}, {"frequency_cm-1": 302, "symmetry": "A", "area_percent_of_strongest": 6, "kinetic_energy_and_motion": "O 96%; stretches Y–O"}, {"frequency_cm-1": 303, "symmetry": "B", "area_percent_of_strongest": 3, "kinetic_energy_and_motion": "O 88%; stretches Y–O"}, {"frequency_cm-1": 307, "symmetry": "A", "area_percent_of_strongest": 1, "kinetic_energy_and_motion": "O 93%; stretches Y–O"}, {"frequency_cm-1": 308, "symmetry": "B", "area_percent_of_strongest": 2, "kinetic_energy_and_motion": "O 85%; stretches Y–O"}, {"frequency_cm-1": 308, "symmetry": "A", "area_percent_of_strongest": 2, "kinetic_energy_and_motion": "O 86%"}, {"frequency_cm-1": 312, "symmetry": "B", "area_percent_of_strongest": 6, "kinetic_energy_and_motion": "O 89%"}, {"frequency_cm-1": 313, "symmetry": "B", "area_percent_of_strongest": 2, "kinetic_energy_and_motion": "O 92%"}, {"frequency_cm-1": 314, "symmetry": "A", "area_percent_of_strongest": 4, "kinetic_energy_and_motion": "O 94%"}, {"frequency_cm-1": 315, "symmetry": "B", "area_percent_of_strongest": 2, "kinetic_energy_and_motion": "O 89%; stretches Y–O"}, {"frequency_cm-1": 325, "symmetry": "A", "area_percent_of_strongest": 3, "kinetic_energy_and_motion": "O 91%; stretches Y–O"}, {"frequency_cm-1": 328, "symmetry": "B", "area_percent_of_strongest": 1, "kinetic_energy_and_motion": "O 94%; stretches Y–O"}, {"frequency_cm-1": 329, "symmetry": "A", "area_percent_of_strongest": 10, "kinetic_energy_and_motion": "O 94%; stretches Y–O"}, {"frequency_cm-1": 330, "symmetry": "B", "area_percent_of_strongest": 3, "kinetic_energy_and_motion": "O 95%; stretches Y–O"}, {"frequency_cm-1": 331, "symmetry": "A", "area_percent_of_strongest": 7, "kinetic_energy_and_motion": "O 94%; stretches Y–O"}, {"frequency_cm-1": 331, "symmetry": "B", "area_percent_of_strongest": 5, "kinetic_energy_and_motion": "O 96%; stretches Y–O"}, {"frequency_cm-1": 335, "symmetry": "A", "area_percent_of_strongest": 7, "kinetic_energy_and_motion": "O 92%; stretches Y–O"}, {"frequency_cm-1": 337, "symmetry": "B", "area_percent_of_strongest": 7, "kinetic_energy_and_motion": "O 91%; stretches Y–O"}, {"frequency_cm-1": 341, "symmetry": "B", "area_percent_of_strongest": 7, "kinetic_energy_and_motion": "O 97%; stretches Y–O"}, {"frequency_cm-1": 344, "symmetry": "B", "area_percent_of_strongest": 5, "kinetic_energy_and_motion": "O 89%; stretches Y–O"}, {"frequency_cm-1": 344, "symmetry": "A", "area_percent_of_strongest": 6, "kinetic_energy_and_motion": "O 91%; stretches Y–O"}, {"frequency_cm-1": 347, "symmetry": "A", "area_percent_of_strongest": 3, "kinetic_energy_and_motion": "O 94%"}, {"frequency_cm-1": 352, "symmetry": "B", "area_percent_of_strongest": 100, "kinetic_energy_and_motion": "O 92%; stretches Y–O"}, {"frequency_cm-1": 356, "symmetry": "A", "area_percent_of_strongest": 41, "kinetic_energy_and_motion": "O 91%; stretches Y–O"}, {"frequency_cm-1": 359, "symmetry": "A", "area_percent_of_strongest": 50, "kinetic_energy_and_motion": "O 94%; stretches Y–O"}, {"frequency_cm-1": 361, "symmetry": "B", "area_percent_of_strongest": 58, "kinetic_energy_and_motion": "O 93%; stretches Y–O"}, {"frequency_cm-1": 361, "symmetry": "A", "area_percent_of_strongest": 13, "kinetic_energy_and_motion": "O 93%; stretches Y–O"}, {"frequency_cm-1": 364, "symmetry": "B", "area_percent_of_strongest": 59, "kinetic_energy_and_motion": "O 93%"}, {"frequency_cm-1": 371, "symmetry": "A", "area_percent_of_strongest": 2, "kinetic_energy_and_motion": "O 93%; stretches Y–O"}, {"frequency_cm-1": 376, "symmetry": "B", "area_percent_of_strongest": 21, "kinetic_energy_and_motion": "O 95%; stretches Y–O"}, {"frequency_cm-1": 382, "symmetry": "A", "area_percent_of_strongest": 11, "kinetic_energy_and_motion": "O 94%; stretches Y–O"}, {"frequency_cm-1": 384, "symmetry": "A", "area_percent_of_strongest": "<1", "kinetic_energy_and_motion": "O 92%; stretches Y–O"}, {"frequency_cm-1": 391, "symmetry": "A", "area_percent_of_strongest": 9, "kinetic_energy_and_motion": "O 97%; stretches La–O and Y–O"}, {"frequency_cm-1": 391, "symmetry": "B", "area_percent_of_strongest": 2, "kinetic_energy_and_motion": "O 97%; stretches Y–O"}, {"frequency_cm-1": 394, "symmetry": "B", "area_percent_of_strongest": 2, "kinetic_energy_and_motion": "O 98%; stretches Y–O"}, {"frequency_cm-1": 399, "symmetry": "A", "area_percent_of_strongest": 3, "kinetic_energy_and_motion": "O 97%; stretches Y–O"}, {"frequency_cm-1": 413, "symmetry": "B", "area_percent_of_strongest": 1, "kinetic_energy_and_motion": "O 96%; stretches Y–O"}, {"frequency_cm-1": 414, "symmetry": "B", "area_percent_of_strongest": 3, "kinetic_energy_and_motion": "O 97%; stretches Y–O"}, {"frequency_cm-1": 416, "symmetry": "A", "area_percent_of_strongest": 4, "kinetic_energy_and_motion": "O 96%; stretches Y–O"}, {"frequency_cm-1": 420, "symmetry": "A", "area_percent_of_strongest": "<1", "kinetic_energy_and_motion": "O 96%; stretches Y–O"}, {"frequency_cm-1": 424, "symmetry": "A", "area_percent_of_strongest": "<1", "kinetic_energy_and_motion": "O 98%; stretches Y–O"}, {"frequency_cm-1": 427, "symmetry": "B", "area_percent_of_strongest": "<1", "kinetic_energy_and_motion": "O 97%; stretches Y–O"}, {"frequency_cm-1": 430, "symmetry": "B", "area_percent_of_strongest": 8, "kinetic_energy_and_motion": "O 98%; stretches Y–O"}, {"frequency_cm-1": 436, "symmetry": "B", "area_percent_of_strongest": 2, "kinetic_energy_and_motion": "O 98%; stretches Y–O"}, {"frequency_cm-1": 441, "symmetry": "B", "area_percent_of_strongest": 6, "kinetic_energy_and_motion": "O 99%; stretches Y–O"}, {"frequency_cm-1": 451, "symmetry": "A", "area_percent_of_strongest": 7, "kinetic_energy_and_motion": "O 99%; stretches Y–O"}, {"frequency_cm-1": 457, "symmetry": "B", "area_percent_of_strongest": 2, "kinetic_energy_and_motion": "O 98%; stretches Y–O"}, {"frequency_cm-1": 462, "symmetry": "A", "area_percent_of_strongest": "<1", "kinetic_energy_and_motion": "O 99%; stretches Y–O"}, {"frequency_cm-1": 465, "symmetry": "B", "area_percent_of_strongest": 2, "kinetic_energy_and_motion": "O 99%; stretches Y–O"}, {"frequency_cm-1": 501, "symmetry": "A", "area_percent_of_strongest": "<1", "kinetic_energy_and_motion": "O 95%; stretches Y–O"}, {"frequency_cm-1": 508, "symmetry": "B", "area_percent_of_strongest": "<1", "kinetic_energy_and_motion": "O 94%; stretches Y–O"}, {"frequency_cm-1": 516, "symmetry": "B", "area_percent_of_strongest": "<1", "kinetic_energy_and_motion": "O 95%; stretches Y–O"}, {"frequency_cm-1": 520, "symmetry": "A", "area_percent_of_strongest": "<1", "kinetic_energy_and_motion": "O 94%; stretches Y–O"}, {"frequency_cm-1": 542, "symmetry": "A", "area_percent_of_strongest": "<1", "kinetic_energy_and_motion": "O 94%; stretches Y–O"}, {"frequency_cm-1": 543, "symmetry": "B", "area_percent_of_strongest": "<1", "kinetic_energy_and_motion": "O 94%; stretches Y–O"}, {"frequency_cm-1": 546, "symmetry": "B", "area_percent_of_strongest": "<1", "kinetic_energy_and_motion": "O 94%; stretches Y–O"}, {"frequency_cm-1": 547, "symmetry": "A", "area_percent_of_strongest": "<1", "kinetic_energy_and_motion": "O 100%; stretches Y–O"}, {"frequency_cm-1": 551, "symmetry": "A", "area_percent_of_strongest": 1, "kinetic_energy_and_motion": "O 99%; stretches Y–O"}, {"frequency_cm-1": 558, "symmetry": "A", "area_percent_of_strongest": 2, "kinetic_energy_and_motion": "O 99%"}, {"frequency_cm-1": 568, "symmetry": "A", "area_percent_of_strongest": "<1", "kinetic_energy_and_motion": "O 95%; stretches Y–O"}, {"frequency_cm-1": 573, "symmetry": "A", "area_percent_of_strongest": 8, "kinetic_energy_and_motion": "O 96%; stretches Y–O"}, {"frequency_cm-1": 575, "symmetry": "B", "area_percent_of_strongest": 7, "kinetic_energy_and_motion": "O 96%; stretches Y–O"}, {"frequency_cm-1": 577, "symmetry": "A", "area_percent_of_strongest": 1, "kinetic_energy_and_motion": "O 96%; stretches Y–O"}, {"frequency_cm-1": 582, "symmetry": "B", "area_percent_of_strongest": 9, "kinetic_energy_and_motion": "O 96%; stretches Y–O"}], "optical_modes_by_where_symmetry_allows_them": {"Raman and infrared": "57A + 60B"}, "mean_electronic_permittivity": 3.82}, "ground_state": {"method": "r²SCAN", "program": "dft", "energy_above_hull_meV_per_atom": 17, "magnetic_order": "none"}, "notes_on_the_results": {"notes": ["In the vibration at 352 cm⁻¹, with the largest move of an atom taken as 0.1 Å, the first-order changes of length include −0.08 to +0.08 Å for Y–O (2.24 to 2.36 Å long, and changing most at 2.26) and −0.06 to +0.06 Å for La–O (2.35 to 2.49 Å long, and changing most at 2.37).", "For the three strongest lines, the sites with at least 15% of the kinetic energy are: O5 (22%) in the B line at 352 cm⁻¹; O6 (30%) in the B line at 364 cm⁻¹; none in the B line at 361 cm⁻¹. An element's sites are numbered in the structure's order.", "Polar modes are given at their transverse frequencies, with only the Raman area that is scattered within about 15 cm⁻¹ of those. Their longitudinal and oblique waves scatter at other frequencies, up to 608 cm⁻¹, and are left out of the lines, the total and the shares."]}, "run_times": {"this_property": ["r²SCAN DFPT Γ-point phonons, permittivity and Born charges with their ground state (40 atoms, 24 k-points, further k-points of its own for the field's response): 4.1 min on 16 vCPUs (AMD EPYC).", "r²SCAN DFPT Raman tensors and χ⁽²⁾ with their ground state (40 atoms, 2×2×2 k-mesh, further k-points of its own for the field's response): 3.3 min on 16 vCPUs (AMD EPYC).", "Together these used 2.0 vCPU-hours."]}}